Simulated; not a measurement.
{"material": "ZnO with Sr on 41.7% of the cation sites, stress-free", "wanted": "its permittivity, stiffness and piezoelectric constants", "series": ["ZnO with 20 X on cation sites, in a cell of 48 formula units, stress-free: the element X changes", "ZnO with n Sr on cation sites, in a cell of 48 formula units, stress-free: the number n changes"], "method": "Plane-wave PAW DFT, at 0 K, in a neutral periodic cell of 48 formula units, Zn28Sr20O48, with a smooth cutoff centred at 570 eV. Structures were searched with the learned potential PET-MAD, and relaxed on the forces of r²SCAN+rVV10. The cations are in one fixed quasi-random arrangement. The cell's a and c are relaxed, and it keeps its hexagonal shape.", "phases": {"wurtzite": {"not_found": "It stayed polar, but distorted past our own limit of 0.40 Å rms. It ended with a mean buckling of 0.44 Å, 2 columns flat, and its atoms 0.62 Å rms sideways from their sites."}}, "run_times": ["one phase's search with PET-MAD, and its r²SCAN+rVV10 relaxations, 2 runs (96 atoms): 637 to 946 s each on 8 vCPUs (AMD EPYC 9755)."]}